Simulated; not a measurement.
{"material": "Cmc2₁ Ge₂ON₂(110) on Fdd2 Ag₂O₃(010)", "family": "junctions of semiconductors and insulators", "design": {"substrate": "Ag2O3", "film": "Ge2ON2", "fit": 1}, "method": "One abrupt interface between two stoichiometric slabs in vacuum, at 0 K, with the film strained to the substrate. Indices are on the axes of each space group's standard setting. Each crystal was relaxed beforehand in r²SCAN+rVV10 in VASP. The learned potential PET-MAD ranked its faces and endings, and with D3 chose the arrangement, and but for magnetic metals and some other magnets set the film's thinning and inner displacements and each slab's far face, which DFT holds as they are. r²SCAN+rVV10 in our DFT code (PAW, 480 eV, dipole correction) relaxed up to 6 Å on each side of the interface, and the same atoms of each slab alone, for up to three pairs of endings. The values are those of the pair with the highest work of separation less the cost of its two cuts, which is the potential's less what the bare slabs gain in DFT. Band edges are those of the unstrained bulk crystals in HSE06, plus any spin–orbit shift from r²SCAN in VASP, lined up by the atoms' potentials in each slab's middle, and followed to the interface along any field there.", "check_against_measurements": {"summary": "The valence offsets were compared with published measurements on 103 pairs, whatever face was measured, and the conduction offsets on 40, many of them derived from measured gaps. They were 0.91 and 0.93 eV off (root mean square). Half of the valence offsets were within 0.38 eV, but 19 missed by over 1 eV, and the worst by 3.9 eV. Sorted afterwards, those with a face that is said to be made neutral by a partly filled plane, or with a warning of a field, did no better than predicting no change, and those with a gap of over 6 eV were about 1.2 eV off. The work and the dipole are unchecked. About a fifth of the library was added after this comparison: most of its magnets, ordered alloys and semimetals, every crystal of over 24 atoms, and those with Pr, Nd or a noble gas.", "properties": {"valence offset": {"bar": "missed, with a mean error in a change of 0.92 eV, against a bar of 0.35 and 1.76 for predicting no change", "least_change_taken_as_resolved": "0.95 eV"}, "conduction offset": {"bar": "missed, with a mean error in a change of 0.70 eV, against a bar of 0.35 and 1.42 for predicting no change", "least_change_taken_as_resolved": "0.95 eV"}}}, "known_limit": "Our DFT code often warns that a k-mesh, which is shifted off Γ, lacks the crystal's symmetry. For 107 bulk crystals with that warning, the HSE06 gaps were within 0.1 eV of VASP's. Its effect on the slabs is untested.", "warnings": ["Nothing tests how far the two crystals would react in time, or whether this interface could be grown. Other faces, endings or oxygen contents can give very different values."], "caution": "Some of these results are doubtful; see the notes after them.", "substrate": {"formula": "Ag2O3", "space_group": "Fdd2", "lattice_lengths_A": [10.478, 12.9, 3.621], "face": "(010)", "cells_in_the_ending": 1, "outer_planes_before_relaxing": "O, Ag at 0.5 Å, O at 1.1 Å, Ag at 1.7 Å", "on_the_relaxed_bare_face": "each element's outermost atom lies at a depth of 0.0 Å for O and 0.5 Å for Ag", "hse06_gap_eV": 1.7, "r2scan_rvv10_gap_without_spin_orbit_coupling_eV": 0.71, "spin_orbit_coupling_included": true, "bare_ionisation_energy_eV": 7.61, "bare_electron_affinity_eV": 5.91}, "film": {"formula": "Ge2ON2", "space_group": "Cmc2_1", "lattice_lengths_A": [9.301, 5.747, 5.109], "face": "(110)", "cells_in_the_ending": 1, "outer_planes_before_relaxing": "GeN, O at 0.4 Å, GeN at 1.4 Å, GeN at 1.9 Å", "on_the_relaxed_bare_face": "each element's outermost atom lies at a depth of 0.0 Å for N, 0.4 Å for Ge and 0.4 Å for O", "note": "The lattice lengths are the unstrained crystal's, and the bare levels the strained film's.", "hse06_gap_eV": 4.46, "r2scan_rvv10_gap_without_spin_orbit_coupling_eV": 3.38, "spin_orbit_coupling_included": true, "bare_ionisation_energy_eV": 7.94, "bare_electron_affinity_eV": 3.48}, "fit": "2 cells of Ge₂ON₂(110) on 3 of Ag₂O₃(010), with [1-1-2] along [103], in 56.9 Å² and 185 atoms; the film is strained by +2.5% and −0.7% in the plane and −0.1% along its normal", "values": {"valence_offset_eV": -0.83, "conduction_offset_eV": 1.93, "work_of_separation_J_per_m2": 2.22, "shortest_distance_across_A": 1.32, "interface_dipole_eV": -0.5, "alignment": "straddling (type I), with the lower conduction edge in Ag₂O₃ and the higher valence edge in Ag₂O₃"}, "standard_errors": {}, "definitions": {"valence_offset_eV": "The film's valence edge less the substrate's.", "conduction_offset_eV": "The film's conduction edge less the substrate's.", "work_of_separation_J_per_m2": "The energy to part the interface into two relaxed slabs, with the film still strained.", "shortest_distance_across_A": "The shortest distance between an atom of the substrate and one of the film.", "interface_dipole_eV": "How far joining raises the film's levels against the substrate's, from where a common vacuum level puts them."}, "search": ["the learned potential PET-MAD, with D3's dispersion, relaxed 32 placings, and has a work of separation of 2.33 J/m² for this one", "Ag₂O₃ ends, before relaxing and in one cell of its face, in O, Ag at 0.5 Å, O at 1.1 Å, Ag at 1.7 Å", "Ge₂ON₂ ends, before relaxing and in one cell of its face, in GeN, O at 0.4 Å, GeN at 1.4 Å, GeN at 1.9 Å"], "other_endings": [], "bonding": "shortest distance across 1.32 Å (N–O, the film's atom first); contacts within 1.17 times their covalent radii and 0.7 Å of both atoms' shortest: N–O 1.8 per nm² at 1.32 Å, Ge–O 3.5 per nm² at 1.73–1.77 Å, N–Ag 1.8 per nm² at 2.05 Å", "structure": {"cell_A": [[-5.431, -5.239, 0.0], [5.431, -5.239, 0.0], [0.0, 0.0, 56.0]], "symbols": "O Ag O Ag O O Ag O Ag O O Ag O Ag O O Ag O Ag O O Ag O Ag O O Ag O Ag O O Ag O Ag O O Ag O Ag O O Ag O Ag O O Ag O Ag O O Ag O Ag O O Ag O Ag O O Ag O Ag O O Ag O Ag O O Ag O Ag O O Ag O Ag O O Ag O Ag O O Ag O Ag O O Ag O Ag O O Ag O Ag O O Ag O Ag O N Ge O N Ge Ge N O Ge N N Ge O N Ge Ge N O Ge N N Ge O N Ge Ge N O Ge N N Ge O N Ge Ge N O Ge N N Ge O N Ge Ge N O Ge N N Ge O N Ge Ge N O Ge N N Ge O N Ge Ge N O Ge N N Ge O N Ge Ge N O Ge N", "substrate_atoms": 105, "positions_from_the_learned_potential_A": [[0.8, -2.61, 7.55], [-0.58, -1.3, 8.02], [-0.21, -5.21, 8.3], [0.99, -3.8, 9.11], [-1.24, -2.46, 9.7], [1.39, -5.06, 10.71], [3.62, -6.48, 11.19], [0.55, -2.62, 11.82], [-1.83, -4.02, 12.4], [3.21, -5.42, 12.86], [-1.32, -2.8, 13.96], [2.72, -6.62, 14.42], [1.47, -5.24, 15.02], [-0.9, -3.86, 15.62], [0.49, -2.44, 16.09], [-0.41, -5.06, 17.18], [0.0, -1.24, 17.65], [-1.25, -2.62, 18.25], [0.0, -4.0, 18.85], [5.02, -5.42, 19.31], [0.49, -2.8, 20.41], [-0.9, -1.38, 20.87], [-0.34, -5.24, 21.47], [0.91, -3.86, 22.07], [-1.32, -2.44, 22.54], [1.4, -5.06, 23.63], [3.58, -6.47, 24.11], [0.59, -2.63, 24.74], [-1.79, -4.01, 25.28], [3.15, -5.5, 25.85], [-1.36, -2.8, 26.85], [2.41, -6.89, 27.2], [1.0, -5.72, 27.92], [-1.3, -3.14, 28.91], [0.7, -2.83, 28.85], [-1.01, -7.85, 7.55], [-2.39, -6.54, 8.02], [3.41, -5.21, 8.3], [-0.82, -9.04, 9.11], [2.38, -2.46, 9.7], [5.01, -5.06, 10.71], [-3.62, -6.48, 11.19], [-1.26, -7.86, 11.82], [1.79, -4.02, 12.4], [-4.03, -5.42, 12.86], [2.3, -2.8, 13.96], [0.91, -1.38, 14.42], [5.09, -5.24, 15.02], [2.72, -3.86, 15.62], [-1.32, -7.68, 16.09], [3.21, -5.06, 17.18], [-1.81, -6.47, 17.65], [2.37, -2.62, 18.25], [3.63, -4.0, 18.85], [-2.22, -5.42, 19.31], [-1.32, -8.04, 20.41], [-2.71, -6.62, 20.87], [3.28, -5.24, 21.47], [-0.9, -9.09, 22.07], [2.3, -2.44, 22.54], [5.02, -5.06, 23.63], [-3.63, -6.46, 24.11], [-1.25, -7.87, 24.71], [1.88, -3.99, 25.33], [-4.08, -5.47, 25.84], [2.53, -2.74, 26.86], [0.84, -1.62, 27.25], [4.1, -5.54, 28.92], [2.25, -4.3, 28.73], [-1.59, -8.32, 29.59], [2.61, -7.85, 7.55], [1.23, -6.54, 8.02], [-3.83, -5.21, 8.3], [-2.63, -3.8, 9.11], [0.57, -7.7, 9.7], [-2.23, -5.06, 10.71], [-0.0, -6.48, 11.19], [2.36, -7.86, 11.82], [-0.02, -9.26, 12.4], [-0.41, -5.42, 12.86], [0.49, -8.04, 13.96], [-0.9, -6.62, 14.42], [-2.15, -5.24, 15.02], [0.91, -9.09, 15.62], [2.3, -7.68, 16.09], [-4.03, -5.06, 17.18], [1.81, -6.47, 17.65], [0.56, -7.86, 18.25], [-3.62, -4.0, 18.85], [1.4, -5.42, 19.31], [2.3, -8.04, 20.41], [0.91, -6.62, 20.87], [-3.96, -5.24, 21.47], [-2.71, -3.86, 22.07], [0.49, -7.68, 22.54], [-2.22, -5.06, 23.63], [-0.03, -6.46, 24.09], [2.32, -7.86, 24.73], [-0.03, -9.29, 25.32], [-0.43, -5.39, 25.72], [0.19, -8.39, 27.04], [-0.96, -6.75, 27.48], [-1.86, -5.45, 28.95], [0.63, -9.57, 28.75], [2.15, -8.1, 28.82], [-2.82, -5.13, 48.45], [-3.13, -3.5, 48.03], [0.73, -8.03, 48.04], [-1.92, -2.45, 47.23], [-2.11, -5.87, 46.98], [-0.38, -8.52, 46.72], [-0.5, -5.09, 46.46], [-3.14, -5.59, 45.55], [0.59, -0.66, 45.22], [0.25, -7.71, 45.2], [-5.15, -5.09, 43.6], [-0.04, -8.52, 43.58], [-1.69, -2.88, 43.16], [1.06, -7.71, 42.35], [-4.54, -5.91, 42.07], [-2.8, -3.28, 41.86], [-2.97, -5.09, 41.58], [-0.2, -0.29, 40.75], [-1.87, -5.9, 40.35], [-2.21, -2.47, 40.32], [-2.15, -5.09, 38.72], [-2.47, -3.29, 38.7], [1.31, -8.12, 38.28], [-1.37, -2.47, 37.47], [-1.54, -5.91, 37.19], [0.2, -8.52, 36.97], [0.03, -10.33, 36.7], [-2.63, -5.52, 35.86], [-4.3, -5.9, 35.47], [0.79, -7.7, 35.44], [-4.61, -5.09, 33.86], [0.49, -8.52, 33.83], [-1.27, -2.99, 33.63], [1.56, -7.71, 32.56], [-4.0, -5.88, 32.33], [-2.25, -3.28, 32.18], [-2.42, -5.08, 31.88], [-5.08, -5.32, 31.03], [-1.4, -5.81, 30.56], [-1.31, -2.51, 30.85], [2.61, -5.13, 48.45], [2.31, -3.5, 48.03], [0.73, -2.79, 48.04], [-1.92, -7.69, 47.23], [3.32, -5.87, 46.98], [-0.38, -3.28, 46.72], [4.93, -5.09, 46.46], [2.29, -5.59, 45.55], [0.59, -5.9, 45.22], [0.25, -2.47, 45.2], [0.28, -5.09, 43.6], [-0.04, -3.29, 43.58], [-1.69, -8.12, 43.16], [1.06, -2.47, 42.35], [0.89, -5.91, 42.07], [2.63, -3.28, 41.86], [2.47, -5.09, 41.58], [-0.2, -5.52, 40.75], [3.56, -5.9, 40.35], [-2.21, -7.7, 40.32], [3.28, -5.09, 38.72], [2.96, -3.29, 38.7], [1.31, -2.88, 38.28], [-1.37, -7.71, 37.47], [3.89, -5.91, 37.19], [0.2, -3.28, 36.97], [0.03, -5.09, 36.7], [2.8, -5.52, 35.86], [1.13, -5.9, 35.47], [0.81, -2.46, 35.45], [0.86, -5.08, 33.84], [0.45, -3.28, 33.84], [-1.21, -8.19, 33.51], [1.54, -2.46, 32.6], [1.38, -5.9, 32.28], [3.11, -3.34, 32.21], [2.95, -5.09, 31.74], [0.28, -5.48, 30.97], [4.16, -5.96, 30.63], [-1.67, -7.67, 30.71]], "relaxed_positions_A": [[0.8, -2.61, 7.55], [-0.58, -1.3, 8.02], [-0.21, -5.21, 8.3], [0.99, -3.8, 9.11], [-1.24, -2.46, 9.7], [1.39, -5.06, 10.71], [3.62, -6.48, 11.19], [0.55, -2.62, 11.82], [-1.83, -4.02, 12.4], [3.21, -5.42, 12.86], [-1.32, -2.8, 13.96], [2.72, -6.62, 14.42], [1.47, -5.24, 15.02], [-0.9, -3.86, 15.62], [0.49, -2.44, 16.09], [-0.41, -5.06, 17.18], [0.0, -1.24, 17.65], [-1.25, -2.62, 18.25], [0.0, -4.0, 18.85], [5.02, -5.42, 19.31], [0.49, -2.8, 20.41], [-0.9, -1.38, 20.87], [-0.34, -5.24, 21.47], [0.91, -3.86, 22.07], [-1.32, -2.44, 22.54], [1.4, -5.06, 23.63], [3.6, -6.48, 24.11], [0.59, -2.62, 24.7], [-1.78, -4.02, 25.28], [3.14, -5.48, 25.82], [-1.32, -2.8, 26.82], [2.48, -6.85, 27.2], [1.1, -5.64, 27.91], [-1.22, -3.1, 28.86], [0.79, -2.82, 28.85], [-1.01, -7.85, 7.55], [-2.39, -6.54, 8.02], [3.41, -5.21, 8.3], [-0.82, -9.04, 9.11], [2.38, -2.46, 9.7], [5.01, -5.06, 10.71], [-3.62, -6.48, 11.19], [-1.26, -7.86, 11.82], [1.79, -4.02, 12.4], [-4.03, -5.42, 12.86], [2.3, -2.8, 13.96], [0.91, -1.38, 14.42], [5.09, -5.24, 15.02], [2.72, -3.86, 15.62], [-1.32, -7.68, 16.09], [3.21, -5.06, 17.18], [-1.81, -6.47, 17.65], [2.37, -2.62, 18.25], [3.63, -4.0, 18.85], [-2.22, -5.42, 19.31], [-1.32, -8.04, 20.41], [-2.71, -6.62, 20.87], [3.28, -5.24, 21.47], [-0.9, -9.09, 22.07], [2.3, -2.44, 22.54], [5.02, -5.06, 23.63], [-3.61, -6.47, 24.11], [-1.23, -7.89, 24.68], [1.87, -3.97, 25.3], [-4.08, -5.46, 25.84], [2.52, -2.69, 26.77], [0.93, -1.57, 27.29], [4.18, -5.52, 28.89], [2.36, -4.26, 28.71], [-1.51, -8.28, 29.51], [2.61, -7.85, 7.55], [1.23, -6.54, 8.02], [-3.83, -5.21, 8.3], [-2.63, -3.8, 9.11], [0.57, -7.7, 9.7], [-2.23, -5.06, 10.71], [-0.0, -6.48, 11.19], [2.36, -7.86, 11.82], [-0.02, -9.26, 12.4], [-0.41, -5.42, 12.86], [0.49, -8.04, 13.96], [-0.9, -6.62, 14.42], [-2.15, -5.24, 15.02], [0.91, -9.09, 15.62], [2.3, -7.68, 16.09], [-4.03, -5.06, 17.18], [1.81, -6.47, 17.65], [0.56, -7.86, 18.25], [-3.62, -4.0, 18.85], [1.4, -5.42, 19.31], [2.3, -8.04, 20.41], [0.91, -6.62, 20.87], [-3.96, -5.24, 21.47], [-2.71, -3.86, 22.07], [0.49, -7.68, 22.54], [-2.22, -5.06, 23.63], [0.0, -6.47, 24.11], [2.35, -7.88, 24.72], [-0.04, -9.31, 25.33], [-0.44, -5.42, 25.74], [0.15, -8.38, 27.05], [-0.91, -6.73, 27.49], [-1.87, -5.45, 28.88], [0.69, -9.53, 28.76], [2.22, -8.09, 28.8], [-2.82, -5.12, 48.42], [-3.13, -3.48, 47.99], [0.72, -8.01, 48.01], [-1.93, -2.44, 47.2], [-2.11, -5.86, 46.95], [-0.38, -8.5, 46.69], [-0.51, -5.07, 46.43], [-3.15, -5.58, 45.52], [0.59, -0.64, 45.19], [0.24, -7.69, 45.17], [-5.16, -5.08, 43.57], [-0.04, -8.51, 43.55], [-1.69, -2.86, 43.13], [1.05, -7.7, 42.32], [-4.54, -5.89, 42.04], [-2.8, -3.26, 41.82], [-2.97, -5.07, 41.55], [-0.2, -0.27, 40.71], [-1.87, -5.88, 40.32], [-2.21, -2.45, 40.29], [-2.16, -5.08, 38.69], [-2.47, -3.27, 38.66], [1.31, -8.1, 38.24], [-1.38, -2.46, 37.44], [-1.54, -5.89, 37.16], [0.2, -8.5, 36.94], [0.03, -10.31, 36.67], [-2.63, -5.51, 35.83], [-4.31, -5.88, 35.43], [0.78, -7.68, 35.4], [-4.59, -5.06, 33.82], [0.51, -8.5, 33.78], [-1.25, -2.96, 33.59], [1.58, -7.69, 32.52], [-3.97, -5.86, 32.3], [-2.23, -3.25, 32.13], [-2.4, -5.06, 31.82], [-5.07, -5.28, 31.02], [-1.38, -5.79, 30.5], [-1.26, -2.5, 30.82], [2.61, -5.12, 48.42], [2.3, -3.48, 47.99], [0.72, -2.77, 48.01], [-1.93, -7.67, 47.2], [3.32, -5.86, 46.95], [-0.38, -3.26, 46.69], [4.92, -5.07, 46.43], [2.28, -5.58, 45.52], [0.59, -5.88, 45.19], [0.24, -2.46, 45.17], [0.28, -5.08, 43.57], [-0.04, -3.27, 43.55], [-1.69, -8.1, 43.13], [1.05, -2.46, 42.32], [0.89, -5.89, 42.04], [2.63, -3.26, 41.82], [2.46, -5.07, 41.55], [-0.2, -5.51, 40.71], [3.56, -5.88, 40.32], [-2.21, -7.69, 40.29], [3.28, -5.08, 38.69], [2.96, -3.27, 38.66], [1.31, -2.86, 38.24], [-1.38, -7.7, 37.44], [3.89, -5.89, 37.16], [0.2, -3.26, 36.94], [0.03, -5.07, 36.67], [2.8, -5.51, 35.83], [1.13, -5.88, 35.43], [0.81, -2.45, 35.42], [0.87, -5.06, 33.79], [0.46, -3.26, 33.81], [-1.19, -8.16, 33.43], [1.56, -2.44, 32.57], [1.39, -5.89, 32.23], [3.12, -3.32, 32.14], [2.97, -5.08, 31.69], [0.3, -5.45, 30.91], [4.19, -5.95, 30.6], [-1.7, -7.62, 30.64]], "largest_force_eV_per_A": 0.057}, "notes_on_the_results": {"warnings": ["The joined cell has rearranged, moving an atom of O in Ag₂O₃ by 1.4 Å, and another search could end elsewhere."]}, "run_times": ["structure search with the learned potential PET-MAD and D3 (185 atoms): 444 s on 16 vCPUs (AMD EPYC).", "r²SCAN+rVV10 potentials and edges of a bulk crystal in our DFT code, 2 runs (10 atoms): 5 to 10 s each on 16 vCPUs (AMD EPYC, Intel Xeon).", "HSE06 band edges of a bulk crystal in our DFT code, 2 runs (10 atoms): 29 to 33 s each on 16 vCPUs (AMD EPYC, Intel Xeon).", "r²SCAN+rVV10 relaxation of a slab in our DFT code, 3 runs (80 to 185 atoms): 32 to 624 s each on 16 vCPUs (AMD EPYC, Intel Xeon).", "r²SCAN+rVV10 single point of a slab in our DFT code, 3 runs (80 to 185 atoms): 90 to 402 s each on 16 vCPUs (AMD EPYC, Intel Xeon)."]}